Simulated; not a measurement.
{"formula": "CsCu2Mn3Te6", "space_group": "C2/m", "property": "Bader charges", "method": {"name": "r²SCAN+rVV10, with Bader's analysis of the density", "program": "our DFT code", "known_error": "In our tests on over 100 crystals, our DFT code's and VASP's mean charges of an element differed by 0.01 e in the median, and by about 0.3 e at most, in perchlorates, where our DFT code's match a calculation with all the electrons."}, "notes": ["Sites are numbered by element in the order of the structure's list, and are given only where an element's atoms differ by 0.05 e or more.", "A Bader charge is not an oxidation state: in a salt it's usually smaller, and in an alloy it also counts how the atoms share the space.", "Our own script averages the atoms' charges, and gives any maximum of the density on a bond between two like atoms of a non-metal or metalloid to those atoms.", "Electrons between the atoms, as in an electride, count as an atom's unless the density has a maximum there.", "The values leave out spin–orbit coupling.", "The remaining notes are on the crystal's structure and ground state.", "r²SCAN+rVV10 can give a metal moments that are too large, or that the real one lacks, and can choose the wrong order."], "structure": {"cell": {"a": 17.476, "b": 4.041, "c": 9.903, "beta": 113.04}, "sites": [["Cs", "2a", 0, 0, 0], ["Cu", "4i", 0.2793, 0, 0.0912], ["Mn", "2c", 0, 0, 0.5], ["Mn", "4i", 0.2894, 0, 0.3654], ["Te", "4i", 0.1447, 0, 0.4331], ["Te", "4i", 0.2985, 0, 0.8481], ["Te", "4i", 0.4319, 0, 0.2939]], "relaxed_in": "r²SCAN+rVV10", "starting_structure": "a guess, made by putting other elements into another crystal's structure, and relaxing or resizing it with learned potentials"}, "values": {"mean_charges_e": {"Cs": 0.77, "Cu": 0.15, "Mn": 0.96, "Te": -0.66}, "charges_of_unlike_sites_e": {"Te1": -0.71, "Te2": -0.57, "Te3": -0.69}, "mean_basin_volumes_Å3": {"Cs": 37.2, "Cu": 14.7, "Mn": 12.9, "Te": 36.1}}, "ground_state": {"method": "r²SCAN+rVV10", "program": "our DFT code", "energy_above_hull_meV_per_atom": 17, "magnetic_order": "ferromagnetic"}, "run_times": {"this_property": ["Our DFT code, r²SCAN+rVV10 single point with Bader charges (12 atoms, 300 k-points, spin-polarised): 2.1 min on 16 vCPUs (Intel Xeon)."]}}